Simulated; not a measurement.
{"series": "Thermal ALD on Co(0001) with Al(CH3)3", "what_changes": "the metal's precursor", "about": "These values are gathered from the members' own records, and the series may have further members that aren't given here. A pair of members is compared in the methods that have both. The methods disagree on it if two put it in opposite orders, each by more than any stated margin, and it's otherwise too close to tell if one is within that margin. Signs are counted likewise. A percentage is null where the mean size is within the margin. Agreement between methods doesn't show that they're right.", "quantities": [{"quantity": "the lowest temperature at which one dose of the precursor by itself leaves a C atom a nm² in broken ligands, in K", "methods_and_checks": ["Our own mean-field simulations of thermal ALD on one face of the film, every 25 °C from 50 to 650 °C, with rate constants from plane-wave DFT: rev-vdW-DF2's structures and vibrations, and each functional's single points. Doses are 10 Pa of the precursor for 2 s and 100 Pa of each co-reactant for 10 s. optB88-vdW is close kin to rev-vdW-DF2, and RPBE has no dispersion, which can give a molecule a false barrier to landing. The model has only the film's own surface and buries free carbon only where a quantity says so, so it can miss the decomposition that ends a real window. It assumes that by-products never return, so that an uphill cycle can run, that a dose of Si or B limits itself, and that just one layer of a compound film can react in a cycle, and mixes freely. It also assumes that H and a co-reactant's own species don't crowd the precursor's, though in DFT's layers they do. Many windows rest on that, so a note gives rev-vdW-DF2's value with shared crowding where it differs. Each cycle has its own list of steps, whose choice can change a carbon-bearing precursor's growth hundreds of times, and decide whether there is any. A full layer can jam, since a step's products need their whole size in it, which can give a false lack of growth. Growth can be very sensitive to those sizes: making one residue 7% smaller cut one cycle's a hundredfold, and giving fragments that differ only in H their own sizes, in place of one, moved some onsets by over 200 K, in several functionals alike. Growth counts as the film's where it's near its composition, the precursor doesn't go on depositing with its residues, and no one foreign solid stays favoured, with over one atom a nm² of its foreign elements on the face, through all the doses (in unlimited growth, the precursor's) of the last cycle, or of most of the last ones where they swing. One usually is after some dose, so a real film may be impure. Growth doesn't count as self-limited where a longer dose of the precursor, or of a co-reactant with Al or Zn, was found to raise the deposit steeply, to several layers. All four functionals put every checked deposition from a halide, a carbonyl or RuO4 too far uphill, by about half of its enthalpy's mean size, so a lack of growth, or etching, may be false even where they agree. This model missed our pass mark against published processes (70% of each outcome right, and temperatures within 50 K, better than guessing their median and 75% in order). So did an earlier version, whose cases guided its changes. It ran at its own doses, on flat faces, and is fitted to no case, but wasn't built blind to any. Growth counted, self-limited or not, at any temperature that the paper tried, unless one foreign solid stayed favoured. The figures are rev-vdW-DF2's. Its new cases are too few for a pass. Of 6 processes that grew the metal, it grew it in 3, but all of those are just old cases with one more dose. In 6 that grew an oxide or a nitride, it grew no metal, but nothing else either. For 7 precursors, its temperatures of decomposition were a mean 219 K from the published ones (42% of the absolute temperature; +162 K with its sign), or 120 K (23%; +40 K) if their carbon can become graphite, against 85 K for guessing their median. Many of the published ones are only upper bounds, and one is disputed. On the old cases, which are no test of the changes, it grew the metal in 19 of the 24 that did (RPBE in 4, and rev-vdW-DF2 in 2 if every adsorbate crowds every other), and wrongly in 3 of the 11 that didn't. It was off by 78 K (16%; +58 K) in 18 lowest reported temperatures of growth, against 47 K for guessing, and by 267 K (50%; +255 K) in 8 of decomposition, or 126 K (24%; +37 K) with graphite, against 86 K. Temperatures outside 50 to 650 °C count as those ends, and without graphite 9 of the 15 precursors didn't decompose below 650 °C. Most of the processes that grew the metal burn the ligands of Ru, Rh or Ir, and none confirms the model's growth from a chloride, or of a silicide or an aluminide. The model also missed our pass mark on published processes for Co, Cu, Ni, Pt, W and four nitrides, with no silicide or aluminide among them. They were listed beforehand, but the model was then changed after runs on closely related cycles, and a few weren't calculated. In rev-vdW-DF2 it grew the metal in 13 of 15 that did (7 if every adsorbate crowds every other, and 4 in RPBE), though two of those were only a Cu precursor's own decomposition. The count stayed at 13 until more of nitrogen's steps were added, which made it 14, but that came after these results had been seen, so the gain is no test. It grew the metal in just 2 of 12 more that had been set aside as poorer tests. It grew a conducting nitride in 2 of 10 that did, and only from 450 °C. Of 28 that gave an oxide, another nitride or nothing, it wrongly grew the conductor in 11 (4 with that crowding), and nothing in 14. With O₂ or O₃ as the only co-reactant, all 12 processes of Co, Cu, Ni and W really gave oxides, but it gave the metal in 7. It was off by a mean 122 K (23% of the absolute temperature; +89 K with its sign) in 11 lowest reported temperatures of growth, most of all on the nitrides, against 79 K for guessing their median. In 11 temperatures of decomposition, many only bounds and none on Cu or Ni, it was off by 264 K (51%; +264 K), or 135 K (26%; +84 K) with graphite, against 66 K. Those figures count as 650 °C the 2 that didn't grow below that, and the 7 that didn't decompose (1 with graphite)."], "members": [{"member": "Co(Me-amd)2", "note": "None up to 923 K in RPBE. Perhaps lower in rev-vdW-DF2, r²SCAN+rVV10 and optB88-vdW. The precursor's carbon has no sink in the model's main runs, so any that stays shuts the face, and limits the growth by assumption. A lack of deposition by the precursor alone, or a window's upper end, is therefore no sign that it's stable. In the other limit, if its carbon can also become graphite with no barrier, which may be too easy, the precursor alone first goes on depositing at 250 °C in rev-vdW-DF2. Only bare C atoms and chains become graphite, so any other fragments can jam the face, and delay that by over 100 K. Each functional takes free Co(Me-amd)2 at its own lowest spin, with 1 unpaired electron in rev-vdW-DF2, but 3 in r²SCAN+rVV10. On the face they all began from rev-vdW-DF2's spin, so one that favours another may bind it too weakly, by up to several tenths of an eV. Near or below the simulated amounts of C*, DFT's layers rebuild the face or react, so their saturation is unsure, and a real face may go on reacting.", "rev-vdW-DF2": 323.0, "r²SCAN+rVV10": 323.0, "optB88-vdW": 323.0}, {"member": "Co(acac)2", "note": "None up to 923 K in RPBE. Perhaps lower in rev-vdW-DF2, r²SCAN+rVV10 and optB88-vdW. With no Hubbard U, rev-vdW-DF2 forms CoO from its elements with a static energy of -1.58 eV, 32% less in size than r²SCAN+rVV10's -2.33, so it may miss an oxide. The precursor's carbon has no sink in the model's main runs, so any that stays shuts the face, and limits the growth by assumption. A lack of deposition by the precursor alone, or a window's upper end, is therefore no sign that it's stable. In the other limit, if its carbon can also become graphite with no barrier, which may be too easy, the precursor alone first goes on depositing at 150 °C in rev-vdW-DF2. Only bare C atoms and chains become graphite, so any other fragments can jam the face, and delay that by over 100 K. Each functional takes free Co(acac)2 at its own lowest spin, with 1 unpaired electron in rev-vdW-DF2, but 3 in r²SCAN+rVV10. On the face they all began from rev-vdW-DF2's spin, so one that favours another may bind it too weakly, by up to several tenths of an eV. Near or below the simulated amounts of C*, DFT's layers rebuild the face or react, so their saturation is unsure, and a real face may go on reacting.", "rev-vdW-DF2": 323.0, "r²SCAN+rVV10": 323.0, "optB88-vdW": 323.0}, {"member": "Co(acac)3", "note": "None up to 923 K in RPBE. Perhaps lower in rev-vdW-DF2, r²SCAN+rVV10 and optB88-vdW. With no Hubbard U, rev-vdW-DF2 forms CoO from its elements with a static energy of -1.58 eV, 32% less in size than r²SCAN+rVV10's -2.33, so it may miss an oxide. As the precursor lands, a ligand already lets go of much of its hold on the metal, so its binding includes that, and its first barriers aren't those of the whole molecule. Whether a search finds such a form is partly chance, and can make similar precursors' binding differ by over 2 eV. The precursor's carbon has no sink in the model's main runs, so any that stays shuts the face, and limits the growth by assumption. A lack of deposition by the precursor alone, or a window's upper end, is therefore no sign that it's stable. In the other limit, if its carbon can also become graphite with no barrier, which may be too easy, the precursor alone first goes on depositing at 175 °C in rev-vdW-DF2. Only bare C atoms and chains become graphite, so any other fragments can jam the face, and delay that by over 100 K. Near or below the simulated amounts of C*, DFT's layers rebuild the face or react, so their saturation is unsure, and a real face may go on reacting.", "rev-vdW-DF2": 323.0, "r²SCAN+rVV10": 323.0, "optB88-vdW": 323.0}, {"member": "Co(iPr-amd)2", "note": "None up to 923 K in RPBE. Perhaps lower in rev-vdW-DF2, r²SCAN+rVV10 and optB88-vdW. As the precursor lands, a ligand already lets go of much of its hold on the metal, so its binding includes that, and its first barriers aren't those of the whole molecule. Whether a search finds such a form is partly chance, and can make similar precursors' binding differ by over 2 eV. The precursor's carbon has no sink in the model's main runs, so any that stays shuts the face, and limits the growth by assumption. A lack of deposition by the precursor alone, or a window's upper end, is therefore no sign that it's stable. In the other limit, if its carbon can also become graphite with no barrier, which may be too easy, the precursor alone first goes on depositing at 375 °C in rev-vdW-DF2. Only bare C atoms and chains become graphite, so any other fragments can jam the face, and delay that by over 100 K. Each functional takes free Co(iPr-amd)2 at its own lowest spin, with 1 unpaired electron in rev-vdW-DF2, but 3 in r²SCAN+rVV10 and 3 in RPBE. On the face they all began from rev-vdW-DF2's spin, so one that favours another may bind it too weakly, by up to several tenths of an eV. Near or below the simulated amounts of C*, DFT's layers rebuild the face or react, so their saturation is unsure, and a real face may go on reacting.", "rev-vdW-DF2": 323.0, "r²SCAN+rVV10": 323.0, "optB88-vdW": 323.0}, {"member": "Co(tmeda)Cl2", "note": "None up to 923 K in RPBE. The precursor's carbon has no sink in the model's main runs, so any that stays shuts the face, and limits the growth by assumption. A lack of deposition by the precursor alone, or a window's upper end, is therefore no sign that it's stable. In the other limit, if its carbon can also become graphite with no barrier, which may be too easy, the precursor alone still stops up to 650 °C in rev-vdW-DF2. Other residues, or fragments that don't reach bare C, can still shut the face, so that is no sign of stability either. Near or below the simulated amounts of C*, DFT's layers rebuild the face or react, so their saturation is unsure, and a real face may go on reacting.", "r²SCAN+rVV10": 498.0}]}, {"quantity": "the lowest temperature at which the precursor by itself goes on depositing if its carbon can also become graphite with no barrier, in K", "methods_and_checks": ["Our own mean-field simulations of thermal ALD on one face of the film, every 25 °C from 50 to 650 °C, with rate constants from plane-wave DFT: rev-vdW-DF2's structures and vibrations, and each functional's single points. Doses are 10 Pa of the precursor for 2 s and 100 Pa of each co-reactant for 10 s. optB88-vdW is close kin to rev-vdW-DF2, and RPBE has no dispersion, which can give a molecule a false barrier to landing. The model has only the film's own surface and buries free carbon only where a quantity says so, so it can miss the decomposition that ends a real window. It assumes that by-products never return, so that an uphill cycle can run, that a dose of Si or B limits itself, and that just one layer of a compound film can react in a cycle, and mixes freely. It also assumes that H and a co-reactant's own species don't crowd the precursor's, though in DFT's layers they do. Many windows rest on that, so a note gives rev-vdW-DF2's value with shared crowding where it differs. Each cycle has its own list of steps, whose choice can change a carbon-bearing precursor's growth hundreds of times, and decide whether there is any. A full layer can jam, since a step's products need their whole size in it, which can give a false lack of growth. Growth can be very sensitive to those sizes: making one residue 7% smaller cut one cycle's a hundredfold, and giving fragments that differ only in H their own sizes, in place of one, moved some onsets by over 200 K, in several functionals alike. Growth counts as the film's where it's near its composition, the precursor doesn't go on depositing with its residues, and no one foreign solid stays favoured, with over one atom a nm² of its foreign elements on the face, through all the doses (in unlimited growth, the precursor's) of the last cycle, or of most of the last ones where they swing. One usually is after some dose, so a real film may be impure. Growth doesn't count as self-limited where a longer dose of the precursor, or of a co-reactant with Al or Zn, was found to raise the deposit steeply, to several layers. All four functionals put every checked deposition from a halide, a carbonyl or RuO4 too far uphill, by about half of its enthalpy's mean size, so a lack of growth, or etching, may be false even where they agree. This model missed our pass mark against published processes (70% of each outcome right, and temperatures within 50 K, better than guessing their median and 75% in order). So did an earlier version, whose cases guided its changes. It ran at its own doses, on flat faces, and is fitted to no case, but wasn't built blind to any. Growth counted, self-limited or not, at any temperature that the paper tried, unless one foreign solid stayed favoured. The figures are rev-vdW-DF2's. Its new cases are too few for a pass. Of 6 processes that grew the metal, it grew it in 3, but all of those are just old cases with one more dose. In 6 that grew an oxide or a nitride, it grew no metal, but nothing else either. For 7 precursors, its temperatures of decomposition were a mean 219 K from the published ones (42% of the absolute temperature; +162 K with its sign), or 120 K (23%; +40 K) if their carbon can become graphite, against 85 K for guessing their median. Many of the published ones are only upper bounds, and one is disputed. On the old cases, which are no test of the changes, it grew the metal in 19 of the 24 that did (RPBE in 4, and rev-vdW-DF2 in 2 if every adsorbate crowds every other), and wrongly in 3 of the 11 that didn't. It was off by 78 K (16%; +58 K) in 18 lowest reported temperatures of growth, against 47 K for guessing, and by 267 K (50%; +255 K) in 8 of decomposition, or 126 K (24%; +37 K) with graphite, against 86 K. Temperatures outside 50 to 650 °C count as those ends, and without graphite 9 of the 15 precursors didn't decompose below 650 °C. Most of the processes that grew the metal burn the ligands of Ru, Rh or Ir, and none confirms the model's growth from a chloride, or of a silicide or an aluminide. The model also missed our pass mark on published processes for Co, Cu, Ni, Pt, W and four nitrides, with no silicide or aluminide among them. They were listed beforehand, but the model was then changed after runs on closely related cycles, and a few weren't calculated. In rev-vdW-DF2 it grew the metal in 13 of 15 that did (7 if every adsorbate crowds every other, and 4 in RPBE), though two of those were only a Cu precursor's own decomposition. The count stayed at 13 until more of nitrogen's steps were added, which made it 14, but that came after these results had been seen, so the gain is no test. It grew the metal in just 2 of 12 more that had been set aside as poorer tests. It grew a conducting nitride in 2 of 10 that did, and only from 450 °C. Of 28 that gave an oxide, another nitride or nothing, it wrongly grew the conductor in 11 (4 with that crowding), and nothing in 14. With O₂ or O₃ as the only co-reactant, all 12 processes of Co, Cu, Ni and W really gave oxides, but it gave the metal in 7. It was off by a mean 122 K (23% of the absolute temperature; +89 K with its sign) in 11 lowest reported temperatures of growth, most of all on the nitrides, against 79 K for guessing their median. In 11 temperatures of decomposition, many only bounds and none on Cu or Ni, it was off by 264 K (51%; +264 K), or 135 K (26%; +84 K) with graphite, against 66 K. Those figures count as 650 °C the 2 that didn't grow below that, and the 7 that didn't decompose (1 with graphite)."], "members": [{"member": "Co(Me-amd)2", "note": "No temperature can be given in RPBE. The precursor's carbon has no sink in the model's main runs, so any that stays shuts the face, and limits the growth by assumption. A lack of deposition by the precursor alone, or a window's upper end, is therefore no sign that it's stable. In the other limit, if its carbon can also become graphite with no barrier, which may be too easy, the precursor alone first goes on depositing at 250 °C in rev-vdW-DF2. Only bare C atoms and chains become graphite, so any other fragments can jam the face, and delay that by over 100 K. Each functional takes free Co(Me-amd)2 at its own lowest spin, with 1 unpaired electron in rev-vdW-DF2, but 3 in r²SCAN+rVV10. On the face they all began from rev-vdW-DF2's spin, so one that favours another may bind it too weakly, by up to several tenths of an eV. Near or below the simulated amounts of C*, DFT's layers rebuild the face or react, so their saturation is unsure, and a real face may go on reacting.", "rev-vdW-DF2": 523.0, "r²SCAN+rVV10": 573.0, "optB88-vdW": 548.0}, {"member": "Co(acac)2", "note": "No temperature can be given in RPBE. With no Hubbard U, rev-vdW-DF2 forms CoO from its elements with a static energy of -1.58 eV, 32% less in size than r²SCAN+rVV10's -2.33, so it may miss an oxide. The precursor's carbon has no sink in the model's main runs, so any that stays shuts the face, and limits the growth by assumption. A lack of deposition by the precursor alone, or a window's upper end, is therefore no sign that it's stable. In the other limit, if its carbon can also become graphite with no barrier, which may be too easy, the precursor alone first goes on depositing at 150 °C in rev-vdW-DF2. Only bare C atoms and chains become graphite, so any other fragments can jam the face, and delay that by over 100 K. Each functional takes free Co(acac)2 at its own lowest spin, with 1 unpaired electron in rev-vdW-DF2, but 3 in r²SCAN+rVV10. On the face they all began from rev-vdW-DF2's spin, so one that favours another may bind it too weakly, by up to several tenths of an eV. Near or below the simulated amounts of C*, DFT's layers rebuild the face or react, so their saturation is unsure, and a real face may go on reacting.", "rev-vdW-DF2": 423.0, "optB88-vdW": 423.0}, {"member": "Co(acac)3", "note": "No temperature can be given in RPBE. With no Hubbard U, rev-vdW-DF2 forms CoO from its elements with a static energy of -1.58 eV, 32% less in size than r²SCAN+rVV10's -2.33, so it may miss an oxide. As the precursor lands, a ligand already lets go of much of its hold on the metal, so its binding includes that, and its first barriers aren't those of the whole molecule. Whether a search finds such a form is partly chance, and can make similar precursors' binding differ by over 2 eV. The precursor's carbon has no sink in the model's main runs, so any that stays shuts the face, and limits the growth by assumption. A lack of deposition by the precursor alone, or a window's upper end, is therefore no sign that it's stable. In the other limit, if its carbon can also become graphite with no barrier, which may be too easy, the precursor alone first goes on depositing at 175 °C in rev-vdW-DF2. Only bare C atoms and chains become graphite, so any other fragments can jam the face, and delay that by over 100 K. Near or below the simulated amounts of C*, DFT's layers rebuild the face or react, so their saturation is unsure, and a real face may go on reacting.", "rev-vdW-DF2": 448.0, "optB88-vdW": 423.0}, {"member": "Co(iPr-amd)2", "note": "No temperature can be given in RPBE. As the precursor lands, a ligand already lets go of much of its hold on the metal, so its binding includes that, and its first barriers aren't those of the whole molecule. Whether a search finds such a form is partly chance, and can make similar precursors' binding differ by over 2 eV. The precursor's carbon has no sink in the model's main runs, so any that stays shuts the face, and limits the growth by assumption. A lack of deposition by the precursor alone, or a window's upper end, is therefore no sign that it's stable. In the other limit, if its carbon can also become graphite with no barrier, which may be too easy, the precursor alone first goes on depositing at 375 °C in rev-vdW-DF2. Only bare C atoms and chains become graphite, so any other fragments can jam the face, and delay that by over 100 K. Each functional takes free Co(iPr-amd)2 at its own lowest spin, with 1 unpaired electron in rev-vdW-DF2, but 3 in r²SCAN+rVV10 and 3 in RPBE. On the face they all began from rev-vdW-DF2's spin, so one that favours another may bind it too weakly, by up to several tenths of an eV. Near or below the simulated amounts of C*, DFT's layers rebuild the face or react, so their saturation is unsure, and a real face may go on reacting.", "rev-vdW-DF2": 648.0, "optB88-vdW": 648.0}, {"member": "Co(tmeda)Cl2", "note": "No temperature can be given in rev-vdW-DF2, r²SCAN+rVV10, optB88-vdW and RPBE. The precursor's carbon has no sink in the model's main runs, so any that stays shuts the face, and limits the growth by assumption. A lack of deposition by the precursor alone, or a window's upper end, is therefore no sign that it's stable. In the other limit, if its carbon can also become graphite with no barrier, which may be too easy, the precursor alone still stops up to 650 °C in rev-vdW-DF2. Other residues, or fragments that don't reach bare C, can still shut the face, so that is no sign of stability either. Near or below the simulated amounts of C*, DFT's layers rebuild the face or react, so their saturation is unsure, and a real face may go on reacting."}]}, {"quantity": "the width of the film's window of self-limited growth up to 400 °C, in K (25 for each temperature in it)", "methods_and_checks": ["Our own mean-field simulations of thermal ALD on one face of the film, every 25 °C from 50 to 650 °C, with rate constants from plane-wave DFT: rev-vdW-DF2's structures and vibrations, and each functional's single points. Doses are 10 Pa of the precursor for 2 s and 100 Pa of each co-reactant for 10 s. optB88-vdW is close kin to rev-vdW-DF2, and RPBE has no dispersion, which can give a molecule a false barrier to landing. The model has only the film's own surface and buries free carbon only where a quantity says so, so it can miss the decomposition that ends a real window. It assumes that by-products never return, so that an uphill cycle can run, that a dose of Si or B limits itself, and that just one layer of a compound film can react in a cycle, and mixes freely. It also assumes that H and a co-reactant's own species don't crowd the precursor's, though in DFT's layers they do. Many windows rest on that, so a note gives rev-vdW-DF2's value with shared crowding where it differs. Each cycle has its own list of steps, whose choice can change a carbon-bearing precursor's growth hundreds of times, and decide whether there is any. A full layer can jam, since a step's products need their whole size in it, which can give a false lack of growth. Growth can be very sensitive to those sizes: making one residue 7% smaller cut one cycle's a hundredfold, and giving fragments that differ only in H their own sizes, in place of one, moved some onsets by over 200 K, in several functionals alike. Growth counts as the film's where it's near its composition, the precursor doesn't go on depositing with its residues, and no one foreign solid stays favoured, with over one atom a nm² of its foreign elements on the face, through all the doses (in unlimited growth, the precursor's) of the last cycle, or of most of the last ones where they swing. One usually is after some dose, so a real film may be impure. Growth doesn't count as self-limited where a longer dose of the precursor, or of a co-reactant with Al or Zn, was found to raise the deposit steeply, to several layers. All four functionals put every checked deposition from a halide, a carbonyl or RuO4 too far uphill, by about half of its enthalpy's mean size, so a lack of growth, or etching, may be false even where they agree. This model missed our pass mark against published processes (70% of each outcome right, and temperatures within 50 K, better than guessing their median and 75% in order). So did an earlier version, whose cases guided its changes. It ran at its own doses, on flat faces, and is fitted to no case, but wasn't built blind to any. Growth counted, self-limited or not, at any temperature that the paper tried, unless one foreign solid stayed favoured. The figures are rev-vdW-DF2's. Its new cases are too few for a pass. Of 6 processes that grew the metal, it grew it in 3, but all of those are just old cases with one more dose. In 6 that grew an oxide or a nitride, it grew no metal, but nothing else either. For 7 precursors, its temperatures of decomposition were a mean 219 K from the published ones (42% of the absolute temperature; +162 K with its sign), or 120 K (23%; +40 K) if their carbon can become graphite, against 85 K for guessing their median. Many of the published ones are only upper bounds, and one is disputed. On the old cases, which are no test of the changes, it grew the metal in 19 of the 24 that did (RPBE in 4, and rev-vdW-DF2 in 2 if every adsorbate crowds every other), and wrongly in 3 of the 11 that didn't. It was off by 78 K (16%; +58 K) in 18 lowest reported temperatures of growth, against 47 K for guessing, and by 267 K (50%; +255 K) in 8 of decomposition, or 126 K (24%; +37 K) with graphite, against 86 K. Temperatures outside 50 to 650 °C count as those ends, and without graphite 9 of the 15 precursors didn't decompose below 650 °C. Most of the processes that grew the metal burn the ligands of Ru, Rh or Ir, and none confirms the model's growth from a chloride, or of a silicide or an aluminide. The model also missed our pass mark on published processes for Co, Cu, Ni, Pt, W and four nitrides, with no silicide or aluminide among them. They were listed beforehand, but the model was then changed after runs on closely related cycles, and a few weren't calculated. In rev-vdW-DF2 it grew the metal in 13 of 15 that did (7 if every adsorbate crowds every other, and 4 in RPBE), though two of those were only a Cu precursor's own decomposition. The count stayed at 13 until more of nitrogen's steps were added, which made it 14, but that came after these results had been seen, so the gain is no test. It grew the metal in just 2 of 12 more that had been set aside as poorer tests. It grew a conducting nitride in 2 of 10 that did, and only from 450 °C. Of 28 that gave an oxide, another nitride or nothing, it wrongly grew the conductor in 11 (4 with that crowding), and nothing in 14. With O₂ or O₃ as the only co-reactant, all 12 processes of Co, Cu, Ni and W really gave oxides, but it gave the metal in 7. It was off by a mean 122 K (23% of the absolute temperature; +89 K with its sign) in 11 lowest reported temperatures of growth, most of all on the nitrides, against 79 K for guessing their median. In 11 temperatures of decomposition, many only bounds and none on Cu or Ni, it was off by 264 K (51%; +264 K), or 135 K (26%; +84 K) with graphite, against 66 K. Those figures count as 650 °C the 2 that didn't grow below that, and the 7 that didn't decompose (1 with graphite)."], "members": [{"member": "Co(Me-amd)2", "note": "The precursor's carbon has no sink in the model's main runs, so any that stays shuts the face, and limits the growth by assumption. A lack of deposition by the precursor alone, or a window's upper end, is therefore no sign that it's stable. In the other limit, if its carbon can also become graphite with no barrier, which may be too easy, the precursor alone first goes on depositing at 250 °C in rev-vdW-DF2. Only bare C atoms and chains become graphite, so any other fragments can jam the face, and delay that by over 100 K. Each functional takes free Co(Me-amd)2 at its own lowest spin, with 1 unpaired electron in rev-vdW-DF2, but 3 in r²SCAN+rVV10. On the face they all began from rev-vdW-DF2's spin, so one that favours another may bind it too weakly, by up to several tenths of an eV. Near or below the simulated amounts of C*, DFT's layers rebuild the face or react, so their saturation is unsure, and a real face may go on reacting.", "rev-vdW-DF2": 0.0, "r²SCAN+rVV10": 0.0, "optB88-vdW": 0.0, "RPBE": 0.0}, {"member": "Co(acac)2", "note": "With no Hubbard U, rev-vdW-DF2 forms CoO from its elements with a static energy of -1.58 eV, 32% less in size than r²SCAN+rVV10's -2.33, so it may miss an oxide. The precursor's carbon has no sink in the model's main runs, so any that stays shuts the face, and limits the growth by assumption. A lack of deposition by the precursor alone, or a window's upper end, is therefore no sign that it's stable. In the other limit, if its carbon can also become graphite with no barrier, which may be too easy, the precursor alone first goes on depositing at 150 °C in rev-vdW-DF2. Only bare C atoms and chains become graphite, so any other fragments can jam the face, and delay that by over 100 K. Each functional takes free Co(acac)2 at its own lowest spin, with 1 unpaired electron in rev-vdW-DF2, but 3 in r²SCAN+rVV10. On the face they all began from rev-vdW-DF2's spin, so one that favours another may bind it too weakly, by up to several tenths of an eV. Near or below the simulated amounts of C*, DFT's layers rebuild the face or react, so their saturation is unsure, and a real face may go on reacting.", "rev-vdW-DF2": 0.0, "r²SCAN+rVV10": 0.0, "optB88-vdW": 0.0, "RPBE": 0.0}, {"member": "Co(acac)3", "note": "With no Hubbard U, rev-vdW-DF2 forms CoO from its elements with a static energy of -1.58 eV, 32% less in size than r²SCAN+rVV10's -2.33, so it may miss an oxide. As the precursor lands, a ligand already lets go of much of its hold on the metal, so its binding includes that, and its first barriers aren't those of the whole molecule. Whether a search finds such a form is partly chance, and can make similar precursors' binding differ by over 2 eV. The precursor's carbon has no sink in the model's main runs, so any that stays shuts the face, and limits the growth by assumption. A lack of deposition by the precursor alone, or a window's upper end, is therefore no sign that it's stable. In the other limit, if its carbon can also become graphite with no barrier, which may be too easy, the precursor alone first goes on depositing at 175 °C in rev-vdW-DF2. Only bare C atoms and chains become graphite, so any other fragments can jam the face, and delay that by over 100 K. Near or below the simulated amounts of C*, DFT's layers rebuild the face or react, so their saturation is unsure, and a real face may go on reacting.", "rev-vdW-DF2": 0.0, "r²SCAN+rVV10": 0.0, "optB88-vdW": 0.0, "RPBE": 0.0}, {"member": "Co(iPr-amd)2", "note": "As the precursor lands, a ligand already lets go of much of its hold on the metal, so its binding includes that, and its first barriers aren't those of the whole molecule. Whether a search finds such a form is partly chance, and can make similar precursors' binding differ by over 2 eV. The precursor's carbon has no sink in the model's main runs, so any that stays shuts the face, and limits the growth by assumption. A lack of deposition by the precursor alone, or a window's upper end, is therefore no sign that it's stable. In the other limit, if its carbon can also become graphite with no barrier, which may be too easy, the precursor alone first goes on depositing at 375 °C in rev-vdW-DF2. Only bare C atoms and chains become graphite, so any other fragments can jam the face, and delay that by over 100 K. Each functional takes free Co(iPr-amd)2 at its own lowest spin, with 1 unpaired electron in rev-vdW-DF2, but 3 in r²SCAN+rVV10 and 3 in RPBE. On the face they all began from rev-vdW-DF2's spin, so one that favours another may bind it too weakly, by up to several tenths of an eV. Near or below the simulated amounts of C*, DFT's layers rebuild the face or react, so their saturation is unsure, and a real face may go on reacting.", "rev-vdW-DF2": 0.0, "r²SCAN+rVV10": 0.0, "optB88-vdW": 0.0, "RPBE": 0.0}, {"member": "Co(tmeda)Cl2", "note": "The precursor's carbon has no sink in the model's main runs, so any that stays shuts the face, and limits the growth by assumption. A lack of deposition by the precursor alone, or a window's upper end, is therefore no sign that it's stable. In the other limit, if its carbon can also become graphite with no barrier, which may be too easy, the precursor alone still stops up to 650 °C in rev-vdW-DF2. Other residues, or fragments that don't reach bare C, can still shut the face, so that is no sign of stability either. Near or below the simulated amounts of C*, DFT's layers rebuild the face or react, so their saturation is unsure, and a real face may go on reacting.", "rev-vdW-DF2": 0.0, "r²SCAN+rVV10": 0.0, "optB88-vdW": 0.0, "RPBE": 0.0}, {"member": "CoCl2", "note": "For this halide the functionals may err downhill. rev-vdW-DF2's enthalpy of 1/2 [CoCl2]2(g) → Co(s) + Cl2(g) at 25 °C is 0.99 eV, 40% under ωB97M-V's 1.66 (which uses the metal's measured sublimation), and optB88-vdW's is near it. So their growth, above all by the precursor alone, may be false or begin too cold. AlCl leaves as fast as its vapour pressure in the model allows at 325 and 375 °C in r²SCAN+rVV10. That rate is an upper bound, and the pressure can be several powers of ten off, so any etching, onset or end of growth there is unsure. In rev-vdW-DF2 CoCl2's dose is over 10,000 times its vapour pressure at 50 to 225 °C, so it would probably just condense there. The model doesn't let it, so any growth there may be false. At 275 to 375 °C in r²SCAN+rVV10 growth counts as unlimited only because it's over 30 atoms a nm². It may be saturated, since one layer of Al can reduce about 70 of a monohalide. At 350 to 375 °C in rev-vdW-DF2; 200 °C in RPBE the cycles don't settle, but swing, and their mean is given. Such swings need the model's uniform layer, and may not be real. Near or below the simulated amounts of C*, DFT's layers rebuild the face or react, so their saturation is unsure, and a real face may go on reacting.", "rev-vdW-DF2": 0.0, "r²SCAN+rVV10": 0.0, "optB88-vdW": 0.0, "RPBE": 0.0}], "agreement": {"margin": 25.0, "all methods but RPBE": {"on_each_member's_sign": {"agree": 0, "disagree": 0, "too_close_to_tell": 6}, "on_each_pair's_order": {"agree": 0, "disagree": 0, "too_close_to_tell": 15}}, "all methods": {"on_each_member's_sign": {"agree": 0, "disagree": 0, "too_close_to_tell": 6}, "on_each_pair's_order": {"agree": 0, "disagree": 0, "too_close_to_tell": 15}}, "r²SCAN+rVV10 against rev-vdW-DF2": {"on_each_member's_sign": {"agree": 0, "disagree": 0, "too_close_to_tell": 6}, "on_each_pair's_order": {"agree": 0, "disagree": 0, "too_close_to_tell": 15}, "mean_difference": 0.0, "mean_absolute_difference_as_percent_of_the_mean_size": null, "mean_absolute_difference_in_changes_between_members_as_percent_of_their_mean_size": null}, "optB88-vdW against rev-vdW-DF2": {"on_each_member's_sign": {"agree": 0, "disagree": 0, "too_close_to_tell": 6}, "on_each_pair's_order": {"agree": 0, "disagree": 0, "too_close_to_tell": 15}, "mean_difference": 0.0, "mean_absolute_difference_as_percent_of_the_mean_size": null, "mean_absolute_difference_in_changes_between_members_as_percent_of_their_mean_size": null}, "RPBE against rev-vdW-DF2": {"on_each_member's_sign": {"agree": 0, "disagree": 0, "too_close_to_tell": 6}, "on_each_pair's_order": {"agree": 0, "disagree": 0, "too_close_to_tell": 15}, "mean_difference": 0.0, "mean_absolute_difference_as_percent_of_the_mean_size": null, "mean_absolute_difference_in_changes_between_members_as_percent_of_their_mean_size": null}}}]}